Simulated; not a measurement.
{"series": "On the (110) face of a rutile dioxide, BF₃ hands one F to a metal atom, while the rest of it bonds to an O atom", "what_changes": "the compound", "about": "These values are gathered from the members' own records, and the series may have further members that aren't given here. A pair of members is compared in the methods that have both. The methods disagree on it if two put it in opposite orders, each by more than any stated margin, and it's otherwise too close to tell if one is within that margin. Signs are counted likewise. A percentage is null where the mean size is within the margin. Agreement between methods doesn't show that they're right.", "quantities": [{"quantity": "the reaction energy, in eV", "methods_and_checks": ["A model of a step in thermal atomic layer etching. Materials and reagents are varied systematically, so this pair needn't be a known or workable etch. A star marks what is bound to the surface. Each gas is the one written molecule, though some would condense or form dimers, as those of Al and Ga do strongly. Plane-wave PAW DFT on slabs in the DFT code, with no zero-point terms. A learned potential proposed the structures, r²SCAN+rVV10 converged them, and any other method is a single point on those. This sort of step hasn't been checked against measurements on surfaces. RPBE has no dispersion term, so can put a state that dispersion binds, as it does a large adsorbed molecule, far too high. The methods' agreement is therefore also counted without it. A search with twice the effort and another seed led DFT to a highest saddle or a product over 0.1 eV lower in 8 of 28 repeated cases (by up to 1.19 eV), and to another sort of outcome in 3. On bare oxides alone, it found a lower one in 4 of 7. Products in which the halogen has also taken the site of one of the surface's O weren't sought, so the series leave out the few that turned up. "], "members": [{"member": "SnO₂", "note": "O* + BF₃ → O–BF₂* + F*. It's to the lowest product that was found, and not the path's own. Its own record lists a doubt. In the lowest product the gas's B is still only 2.3 Å from the F that it has handed over, and that state lies barely below the path's end.", "r²SCAN+rVV10": -2.04, "HSE06-D3(BJ)": -1.89, "rev-vdW-DF2": -1.62, "RPBE": -0.91, "ωB97M-V": -2.08}, {"member": "TiO₂", "note": "O* + BF₃ → O–BF₂* + F*. It's to the lowest product that was found, and not the path's own. Its own record lists a doubt. r²SCAN+rVV10 chose that product, and in RPBE the path's own is lower.", "r²SCAN+rVV10": -1.58, "HSE06-D3(BJ)": -1.46, "rev-vdW-DF2": -1.31, "RPBE": -0.5, "ωB97M-V": -1.63}], "agreement": {"margin": 0.03, "all methods but RPBE": {"on_each_member's_sign": {"agree": 2, "disagree": 0}, "on_each_pair's_order": {"agree": 1, "disagree": 0}}, "all methods": {"on_each_member's_sign": {"agree": 2, "disagree": 0}, "on_each_pair's_order": {"agree": 1, "disagree": 0}}, "HSE06-D3(BJ) against r²SCAN+rVV10": {"on_each_member's_sign": {"agree": 2, "disagree": 0}, "on_each_pair's_order": {"agree": 1, "disagree": 0}, "mean_difference": 0.135, "mean_absolute_difference_as_percent_of_the_mean_size": 7.5, "mean_absolute_difference_in_changes_between_members_as_percent_of_their_mean_size": 6.5}, "rev-vdW-DF2 against r²SCAN+rVV10": {"on_each_member's_sign": {"agree": 2, "disagree": 0}, "on_each_pair's_order": {"agree": 1, "disagree": 0}, "mean_difference": 0.345, "mean_absolute_difference_as_percent_of_the_mean_size": 19.1, "mean_absolute_difference_in_changes_between_members_as_percent_of_their_mean_size": 32.6}, "ωB97M-V against r²SCAN+rVV10": {"on_each_member's_sign": {"agree": 2, "disagree": 0}, "on_each_pair's_order": {"agree": 1, "disagree": 0}, "mean_difference": -0.045, "mean_absolute_difference_as_percent_of_the_mean_size": 2.5, "mean_absolute_difference_in_changes_between_members_as_percent_of_their_mean_size": 2.2}, "RPBE against r²SCAN+rVV10": {"on_each_member's_sign": {"agree": 2, "disagree": 0}, "on_each_pair's_order": {"agree": 1, "disagree": 0}, "mean_difference": 1.1, "mean_absolute_difference_as_percent_of_the_mean_size": 61.0, "mean_absolute_difference_in_changes_between_members_as_percent_of_their_mean_size": 10.9}}}]}